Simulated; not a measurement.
{"formula": "LaAu2GeSi", "space_group": "I4mm", "property": "orbital make-up of the electronic states", "method": {"name": "r²SCAN, with Löwdin's projections of the states", "program": "our DFT code", "known_error": "In our tests on 61 crystals, our DFT code and VASP agreed within 0.05 eV on a centre and 1 point on a share nine times in ten, but another choice of orbitals often changes a share by 10 to 60% of itself, and typically moves a centre by 0.1 eV, or by 0.3 for an early metal's d and 0.7 for a metal's p."}, "notes": ["Our DFT code projects the states on free atoms' orbitals, made orthogonal by Löwdin's method, and our own script averages over energy, so counts and shares are approximate.", "A shell's centre is the mean energy of the middle 80% of its filled states, over all its element's atoms, and its marks are the means around their 10% and 90% points. Its count includes its share of the bonds, so a formally empty shell has one too.", "Energies are from the Fermi level, and states are counted down to −12 eV, or −17 for La 5d, Ge 4s, Ge 4p and Si 3p. A shell may have gaps between its marks, so its centre is a mean and needn't be a level. Weight in a distant band can pull a mark far out, and the centre too.", "Densities of states are of both spins, and are converged to about 5%, except beside narrow peaks and in dips. Those at the Fermi level are averaged over about 0.1 eV, so beside a steep edge they take in its tail.", "The rest of the states lies in shells that aren't named, such as most elements' outer s, or in no orbital, as between the atoms. Most metals' empty p shells aren't projected on, so their neighbours' counts and shares take in part of that weight.", "The d shell of La is wide enough to take in part of the neighbours' states, so its weight in the filled states and at the Fermi level can be too high.", "The f shell of La is empty in the free atom, so its count is mixed in from other states, and its weight in the filled states and at the Fermi level depends much on the projection.", "These states are calculated without spin–orbit coupling, which would split Au 5d."], "values": {"filled_shells": {"La 5d": {"electrons_per_atom": 2.2, "centre_eV": -2.86, "lower_mark_eV": -8.2, "upper_mark_eV": -0.5}, "La 4f": {"electrons_per_atom": 0.2, "centre_eV": -2.04, "lower_mark_eV": -6.1, "upper_mark_eV": -0.2}, "Au 5d": {"electrons_per_atom": 9.6, "centre_eV": -5.35, "lower_mark_eV": -6.8, "upper_mark_eV": -3.4}, "Ge 4s": {"electrons_per_atom": 1.4, "centre_eV": -9.01, "lower_mark_eV": -10.9, "upper_mark_eV": -2.6}, "Ge 4p": {"electrons_per_atom": 3.0, "centre_eV": -3.49, "lower_mark_eV": -7.1, "upper_mark_eV": -0.9}, "Si 3p": {"electrons_per_atom": 3.0, "centre_eV": -4.02, "lower_mark_eV": -7.6, "upper_mark_eV": -1.0}}, "states_at_the_fermi_level_per_eV_per_atom": 0.27, "mean_states_per_eV_per_atom_in_ranges_from_the_fermi_level": {"−1.5 to 0 eV": 0.4, "−0.3 to 0 eV": 0.29, "0 to 0.3 eV": 0.25, "0 to 1.5 eV": 0.37}, "shares_at_the_fermi_level_percent": {"La 5d": 27, "Ge 4p": 20, "Si 3p": 17, "Au 5d": 12, "La 4f": 7, "Ge 4s": 3, "the rest": 13}, "states_at_the_fermi_level_per_eV_per_atom_of_its_element": {"La 5d": 0.36, "La 4f": 0.1, "Au 5d": 0.082, "Ge 4s": 0.037, "Ge 4p": 0.28, "Si 3p": 0.24}}, "structure": {"cell": {"a": 4.418, "c": 10.38}, "sites": [["La", "2a", 0, 0, 0], ["Au", "4b", 0, 0.5, 0.2439], ["Ge", "2a", 0, 0, 0.392], ["Si", "2a", 0, 0, 0.6247]], "relaxed_in": "r²SCAN", "starting_structure": "a guess, made by putting other elements into another crystal's structure, and relaxing or resizing it with learned potentials"}, "ground_state": {"method": "r²SCAN", "program": "our DFT code", "energy_above_hull_meV_per_atom": 0, "magnetic_order": "none"}, "notes_on_the_results": {"notes": ["Within 1.5 eV of the Fermi level the density of states, per eV and atom and averaged over about 0.1 eV, is highest (0.79) at the upper end of that range. Within 1.5 eV of the Fermi level it is lowest (0.20) at +0.35 eV."]}, "run_times": {"this_property": ["Our DFT code, r²SCAN single point with density of states (5 atoms, 9×9×9 k-mesh, 16×16×16 k-mesh for the density of states): 54 s on 4 vCPUs (AMD EPYC)."]}}